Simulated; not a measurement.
{"formula": "MnNbS5", "space_group": "P2_1/m", "property": "magnetic ground state among collinear orders", "method": {"name": "r²SCAN+rVV10", "program": "dft", "known_error": "On metals of V to Ni other than oxides and halides in our tests, it told rightly whether a magnet has a net moment or is an antiferromagnet in 82 of 96, made strong magnets' net moments 14% too large on average, and gave moments to 13 of 22 that have no magnetic order. Its competing phases and elements may have used one too. Put on one zero, their energies agreed within 0.13 meV per atom in nine of ten, but about one magnetic run in fifty ended in another state."}, "notes": ["The moments are spins alone, and a site's is that within a sphere whose radius is about 0.4 of its atom's shortest bond.", "Without a U, r²SCAN+rVV10 can turn an insulating sulfide or selenide with moments into a metal, as r²SCAN did GaV₄S₈ in our tests, though most such metals had no gap in HSE06 either.", "r²SCAN+rVV10 can give a metal moments that are too large, or that the real one lacks, and can choose the wrong order."], "caution": "Some of these results are doubtful; see the notes after them.", "values": {"magnetic_order": "antiferromagnetic", "kind_of_order_is_decided_in_this_method": true, "net_moment_μB_per_formula_unit": 0.0, "site_moments_μB": {"Mn": [3.2, -3.2]}, "list_of_orders": [{"order": "the ground state's order (spins opposed in 3/4 of the Mn–Mn pairs at 3.37 Å, half at 7.11 Å and half at 7.63 Å)", "energy_meV_per_magnetic_atom": -12.5}, {"order": "parallel spins", "energy_meV_per_magnetic_atom": 0}, {"order": "spins opposed in none of the Mn–Mn pairs at 3.37 Å, all at 7.11 Å and none at 7.63 Å", "energy_meV_per_magnetic_atom": 2.5}, {"order": "spins opposed in half of the Mn–Mn pairs at 3.37 Å, all at 7.11 Å and none at 7.63 Å", "energy_meV_per_magnetic_atom": 6.3}]}, "structure": {"cell": {"a": 8.806, "b": 3.365, "c": 9.985, "beta": 114.89}, "sites": [["Mn", "2e", 0.0673, 0.25, 0.3923], ["Nb", "2e", 0.7765, 0.25, 0.8642], ["S", "2e", 0.0118, 0.25, 0.131], ["S", "2e", 0.1325, 0.25, 0.6487], ["S", "2e", 0.3408, 0.25, 1.0154], ["S", "2e", 0.4598, 0.25, 0.2414], ["S", "2e", 0.7369, 0.25, 0.5918]], "relaxed_in": "r²SCAN+rVV10", "starting_structure": "a guess, made by putting other elements into a structure that a learned potential had relaxed, and scaling its cell"}, "ground_state": {"method": "r²SCAN+rVV10", "program": "dft", "energy_above_hull_meV_per_atom": 5}, "notes_on_the_results": {"notes": ["By their coarse meshes of k-points, the list's energies can be several meV off.", "Spins are opposed in half of the Mn–Mn pairs at 3.32 Å and in all at 3.37 Å. The spins form alternating (012) layers, 2.7 Å apart.", "This is the lowest state found from 14 collinear starts. The list's distances and energies, per Mn, are from rougher runs with fewer k-points, on the structure relaxed from parallel spins. With the two compared states relaxed and with the full k-points, this state lies 17.4 meV per Mn below parallel spins. The list leaves out further states, from +8.7 up.", "By our own fit to the orders' energies, the couplings compete. So a non-collinear order, which this search leaves out, is likely to be lower.", "In its magnetic order, a distortion strains the crystal by up to 0.3% and shifts atoms by up to 0.03 Å, which is averaged out in the structure that is given."]}}